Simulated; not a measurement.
{"material": "R-3m RbLuSe₂(0001) on R-3 CrGeTe₃(0001)", "family": "junctions of semiconductors and insulators", "design": {"substrate": "CrGeTe3", "film": "RbLuSe2", "fit": 1}, "method": "One abrupt interface between two stoichiometric slabs in vacuum, at 0 K, with the film strained to the substrate. Indices are on the axes of each space group's standard setting. Each crystal was relaxed beforehand in r²SCAN+rVV10 in VASP. The learned potential PET-MAD ranked its faces and endings, and with D3 chose the arrangement, and but for magnetic metals and some other magnets set the film's thinning and inner displacements and each slab's far face, which DFT holds as they are. r²SCAN+rVV10 in our DFT code (PAW, 480 eV, dipole correction) relaxed up to 6 Å on each side of the interface, and the same atoms of each slab alone, for up to three pairs of endings. The values are those of the pair with the highest work of separation less the cost of its two cuts, which is the potential's less what the bare slabs gain in DFT. Band edges are those of the unstrained bulk crystals in HSE06, plus any spin–orbit shift, lined up by the atoms' potentials in each slab's middle, and followed to the interface along any field there. The spin–orbit shifts of CrGeTe₃ are HSE06's own, on that build. They're how far the whole zone's edges move, against the mean potential, when the coupling is turned on. The spin–orbit shifts of RbLuSe₂ are from r²SCAN in VASP.", "check_against_measurements": {"summary": "The valence offsets were compared with published measurements on 103 pairs, whatever face was measured, and the conduction offsets on 40, many of them derived from measured gaps. They were 0.91 and 0.93 eV off (root mean square). Half of the valence offsets were within 0.38 eV, but 19 missed by over 1 eV, and the worst by 3.9 eV. Sorted afterwards, those with a face that is said to be made neutral by a partly filled plane, or with a warning of a field, did no better than predicting no change, and those with a gap of over 6 eV were about 1.2 eV off. The work and the dipole are unchecked. About a fifth of the library was added after this comparison: most of its magnets, ordered alloys and semimetals, every crystal of over 24 atoms, and those with Pr, Nd or a noble gas.", "properties": {"valence offset": {"bar": "missed, with a mean error in a change of 0.92 eV, against a bar of 0.35 and 1.76 for predicting no change", "least_change_taken_as_resolved": "0.95 eV"}, "conduction offset": {"bar": "missed, with a mean error in a change of 0.70 eV, against a bar of 0.35 and 1.42 for predicting no change", "least_change_taken_as_resolved": "0.95 eV"}}}, "known_limit": "Where our DFT code holds a lanthanide's 4f shell in the core, it uses pslibrary's PAW files with an added f projector. That projector was set by agreement with VASP, so a repeat in VASP isn't wholly independent. Our DFT code often warns that a k-mesh, which is shifted off Γ, lacks the crystal's symmetry. For 107 bulk crystals with that warning, the HSE06 gaps were within 0.1 eV of VASP's. Its effect on the slabs is untested.", "warnings": ["HSE06 can miss a magnet's gap by over 1 eV. It makes those of iron(III)'s and chromium(III)'s oxides too wide, and those of manganese(II)'s compounds too narrow.", "The 4f electrons of Lu are held in the core, as for a trivalent atom, by pslibrary's PAW files with an added f projector that was set by agreement with VASP.", "Nothing tests how far the two crystals would react in time, or whether this interface could be grown. Other faces, endings or oxygen contents can give very different values."], "caution": "Some of these results are doubtful; see the notes after them.", "substrate": {"formula": "CrGeTe3", "space_group": "R-3", "lattice_lengths_A": [6.875, 6.875, 20.793], "face": "(0001)", "cells_in_the_ending": 1, "outer_planes_before_relaxing": "Te₃, Ge at 0.5 Å, Cr₂ at 1.7 Å, Ge at 2.9 Å", "on_the_relaxed_bare_face": "each element's outermost atom lies at a depth of 0.0 Å for Te, 0.5 Å for Ge and 1.7 Å for Cr", "hse06_gap_eV": 0.55, "r2scan_rvv10_gap_without_spin_orbit_coupling_eV": 0.65, "spin_orbit_coupling_included": true, "bare_ionisation_energy_eV": 5.11, "bare_electron_affinity_eV": 4.56}, "film": {"formula": "RbLuSe2", "space_group": "R-3m", "lattice_lengths_A": [4.111, 4.111, 23.668], "face": "(0001)", "cells_in_the_ending": 2, "outer_planes_before_relaxing": "Rb, Se₂ at 2.4 Å", "on_the_relaxed_bare_face": "each element's outermost atom lies at a depth of 0.0 Å for Rb, 2.1 Å for Se and 3.7 Å for Lu", "note": "The lattice lengths are the unstrained crystal's, and the bare levels the strained film's.", "hse06_gap_eV": 2.65, "r2scan_rvv10_gap_without_spin_orbit_coupling_eV": 2.34, "spin_orbit_coupling_included": true, "bare_ionisation_energy_eV": 1.3, "bare_electron_affinity_eV": -1.36}, "fit": "6 cells of RbLuSe₂(0001) on 2 of CrGeTe₃(0001), with [1-100] along [2-1-10], in 81.9 Å² and 152 atoms; the film is strained by −3.4% and −3.4% in the plane and +2.4% along its normal", "values": {"valence_offset_eV": null, "conduction_offset_eV": null, "work_of_separation_J_per_m2": 0.41, "shortest_distance_across_A": 3.72, "interface_dipole_eV": null, "alignment": null}, "standard_errors": {}, "definitions": {"valence_offset_eV": "The film's valence edge less the substrate's.", "conduction_offset_eV": "The film's conduction edge less the substrate's.", "work_of_separation_J_per_m2": "The energy to part the interface into two relaxed slabs, with the film still strained.", "shortest_distance_across_A": "The shortest distance between an atom of the substrate and one of the film.", "interface_dipole_eV": "How far joining raises the film's levels against the substrate's, from where a common vacuum level puts them."}, "search": ["the learned potential PET-MAD, with D3's dispersion, relaxed 32 placings, and has a work of separation of 0.57 J/m² for this one", "CrGeTe₃ ends, before relaxing and in one cell of its face, in Te₃, Ge at 0.5 Å, Cr₂ at 1.7 Å, Ge at 2.9 Å", "RbLuSe₂(0001) is made neutral by a partly filled outer plane, and ends, before relaxing and in 2 cells of its face, in Rb, Se₂ at 2.4 Å", "the potential has no spin, and was given Al in place of Cr", "in the search, magnetic CrGeTe₃ kept its bulk's structure throughout"], "other_endings": [], "bonding": "shortest distance across 3.72 Å (Rb–Te, the film's atom first); contacts within 1.17 times their covalent radii and 0.7 Å of both atoms' shortest: Rb–Te 11.0 per nm² at 3.72–3.90 Å", "magnetism": ["bulk CrGeTe₃ is ferromagnetic, with 3.3 µB on Cr and 3.0 µB for each formula unit, which came lowest from 8 collinear starts in VASP's r²SCAN before it was relaxed, though another nearly ties with it; longer and non-collinear orders weren't tried, and the real crystal's may differ", "in our DFT code's spheres, which differ from VASP's, its magnetic atoms nearest the interface have 3.2 µB on Cr, against 3.2 µB on Cr at the bare face; inside the slab they have 3.2 µB on Cr", "CrGeTe₃'s spin–orbit shifts are for one arbitrary direction of its spins", "with spins started as in the bulk, the joined cell has 48.1 µB, and its parts 48.0"], "moments_of_the_structures_atoms_bohr_magnetons": [-0.09, -0.09, -0.09, 0.03, 3.2, 3.19, 0.03, -0.09, -0.09, -0.09, -0.09, -0.09, -0.09, 0.03, 3.2, 3.2, 0.03, -0.09, -0.09, -0.09, -0.09, -0.09, -0.09, 0.03, 3.21, 3.21, 0.03, -0.09, -0.09, -0.09, -0.1, -0.1, -0.1, 0.02, 3.21, 3.19, 0.02, -0.08, -0.08, -0.08, -0.09, -0.09, -0.09, 0.03, 3.2, 3.19, 0.03, -0.09, -0.09, -0.09, -0.09, -0.09, -0.09, 0.03, 3.2, 3.2, 0.03, -0.09, -0.09, -0.09, -0.09, -0.09, -0.09, 0.03, 3.21, 3.21, 0.03, -0.09, -0.09, -0.09, -0.1, -0.1, -0.1, 0.02, 3.19, 3.21, 0.02, -0.08, -0.08, -0.08, 0.0, 0.0, 0.0, -0.0, -0.0, 0.0, 0.0, -0.0, -0.0, -0.0, -0.0, -0.0, -0.0, -0.0, -0.0, -0.0, -0.0, -0.0, -0.0, -0.0, -0.0, -0.0, -0.0, -0.0, 0.0, 0.0, 0.0, -0.0, -0.0, 0.0, 0.0, -0.0, -0.0, -0.0, -0.0, -0.0, -0.0, -0.0, -0.0, -0.0, -0.0, -0.0, -0.0, -0.0, -0.0, -0.0, -0.0, -0.0, 0.0, 0.0, 0.0, -0.0, -0.0, 0.0, 0.0, -0.0, -0.0, -0.0, -0.0, -0.0, -0.0, -0.0, -0.0, -0.0, -0.0, -0.0, -0.0, -0.0, -0.0, -0.0, -0.0, -0.0], "structure": {"cell_A": [[6.875, 0.0, 0.0], [0.0, 11.908, 0.0], [0.0, 0.0, 64.0]], "symbols": "Te Te Te Ge Cr Cr Ge Te Te Te Te Te Te Ge Cr Cr Ge Te Te Te Te Te Te Ge Cr Cr Ge Te Te Te Te Te Te Ge Cr Cr Ge Te Te Te Te Te Te Ge Cr Cr Ge Te Te Te Te Te Te Ge Cr Cr Ge Te Te Te Te Te Te Ge Cr Cr Ge Te Te Te Te Te Te Ge Cr Cr Ge Te Te Te Rb Se Se Lu Lu Se Se Rb Rb Se Se Lu Lu Se Se Rb Rb Se Se Lu Lu Se Se Rb Rb Se Se Lu Lu Se Se Rb Rb Se Se Lu Lu Se Se Rb Rb Se Se Lu Lu Se Se Rb Rb Se Se Lu Lu Se Se Rb Rb Se Se Lu Lu Se Se Rb Rb Se Se Lu Lu Se Se Rb", "substrate_atoms": 80, "positions_from_the_learned_potential_A": [[2.15, 0.2, 6.53], [5.62, 1.76, 6.53], [2.54, 3.99, 6.53], [6.88, 3.97, 7.07], [3.44, 1.98, 8.24], [6.88, 0.0, 8.28], [6.88, 3.97, 9.45], [1.29, 1.78, 9.98], [4.69, 0.22, 9.98], [4.34, 3.95, 9.98], [2.15, 4.17, 13.46], [5.62, 5.73, 13.46], [5.97, 2.0, 13.46], [3.44, 1.98, 14.0], [3.44, 5.95, 15.17], [6.88, 3.97, 15.21], [3.44, 1.98, 16.38], [1.29, 5.75, 16.91], [4.69, 4.19, 16.91], [0.9, 1.96, 16.91], [5.59, 2.19, 20.39], [2.19, 3.75, 20.39], [2.54, 0.02, 20.39], [3.44, 5.95, 20.93], [0.0, 3.97, 22.1], [3.44, 1.98, 22.14], [3.44, 5.95, 23.31], [4.72, 3.77, 23.85], [1.25, 2.21, 23.85], [0.9, 5.93, 23.85], [2.15, 0.2, 27.32], [5.62, 1.76, 27.32], [2.54, 3.99, 27.32], [6.88, 3.97, 27.86], [3.44, 1.98, 29.03], [6.88, 0.0, 29.07], [6.88, 3.97, 30.24], [1.29, 1.78, 30.78], [4.69, 0.22, 30.78], [4.34, 3.95, 30.78], [5.59, 6.16, 6.53], [2.19, 7.72, 6.53], [5.97, 9.94, 6.53], [3.44, 9.92, 7.07], [0.0, 7.94, 8.24], [3.44, 5.95, 8.28], [3.44, 9.92, 9.45], [4.72, 7.74, 9.98], [1.25, 6.18, 9.98], [0.9, 9.9, 9.98], [5.59, 10.12, 13.46], [2.19, 11.69, 13.46], [2.54, 7.96, 13.46], [6.88, 7.94, 14.0], [0.0, 11.91, 15.17], [3.44, 9.92, 15.21], [6.88, 7.94, 16.38], [4.72, 11.71, 16.91], [1.25, 10.15, 16.91], [4.34, 7.92, 16.91], [2.15, 8.14, 20.39], [5.62, 9.7, 20.39], [5.97, 5.97, 20.39], [6.88, 11.91, 20.93], [3.44, 9.92, 22.1], [6.88, 7.94, 22.14], [6.88, 11.91, 23.31], [1.29, 9.72, 23.85], [4.69, 8.16, 23.85], [4.34, 11.89, 23.85], [5.59, 6.16, 27.32], [2.19, 7.72, 27.32], [5.97, 9.94, 27.32], [3.44, 9.92, 27.86], [0.0, 7.94, 29.03], [3.44, 5.95, 29.07], [3.44, 9.92, 30.24], [4.72, 7.74, 30.78], [1.25, 6.18, 30.78], [0.9, 9.9, 30.78], [5.74, 1.98, 57.47], [3.42, 1.99, 55.3], [0.04, 3.97, 55.29], [1.18, 1.99, 53.7], [4.59, 3.97, 53.72], [5.74, 1.99, 52.11], [2.31, 3.97, 52.1], [0.02, 3.97, 49.7], [3.45, 1.99, 49.7], [4.6, 3.97, 47.24], [1.16, 1.99, 47.24], [2.31, 3.97, 45.66], [5.74, 1.99, 45.66], [0.02, 3.97, 44.08], [3.45, 1.99, 44.08], [1.16, 1.99, 41.62], [4.6, 3.97, 41.62], [5.75, 1.99, 39.27], [2.31, 3.97, 39.28], [3.44, 1.99, 37.65], [0.03, 3.97, 37.63], [1.19, 1.99, 36.09], [4.58, 3.97, 36.09], [5.78, 2.01, 33.8], [5.74, 5.95, 57.47], [3.42, 5.96, 55.3], [0.04, 7.94, 55.29], [1.18, 5.95, 53.7], [4.59, 7.94, 53.72], [5.74, 5.96, 52.11], [2.31, 7.94, 52.1], [0.02, 7.94, 49.7], [3.45, 5.96, 49.7], [4.6, 7.94, 47.24], [1.16, 5.96, 47.24], [2.31, 7.94, 45.66], [5.74, 5.96, 45.66], [0.02, 7.94, 44.08], [3.45, 5.96, 44.08], [1.16, 5.96, 41.62], [4.6, 7.94, 41.62], [5.75, 5.96, 39.27], [2.31, 7.94, 39.27], [3.44, 5.95, 37.65], [0.03, 7.94, 37.63], [1.19, 5.95, 36.09], [4.58, 7.93, 36.09], [5.78, 5.93, 33.8], [5.74, 9.92, 57.47], [3.42, 9.93, 55.3], [0.04, 0.0, 55.29], [1.18, 9.92, 53.7], [4.59, 0.0, 53.72], [5.74, 9.93, 52.11], [2.31, 0.0, 52.1], [0.02, 0.0, 49.7], [3.45, 9.93, 49.7], [4.6, 0.0, 47.24], [1.16, 9.93, 47.24], [2.31, 0.0, 45.66], [5.74, 9.93, 45.66], [0.02, 0.01, 44.08], [3.45, 9.93, 44.08], [1.16, 9.93, 41.62], [4.6, 0.0, 41.62], [5.74, 9.93, 39.26], [2.31, 11.91, 39.27], [3.44, 9.93, 37.63], [0.03, 0.0, 37.63], [1.18, 9.93, 36.07], [4.58, 0.01, 36.09], [5.68, 9.93, 33.79]], "relaxed_positions_A": [[2.15, 0.2, 6.53], [5.62, 1.76, 6.53], [2.54, 3.99, 6.53], [6.88, 3.97, 7.07], [3.44, 1.98, 8.24], [6.88, 0.0, 8.28], [6.88, 3.97, 9.45], [1.29, 1.78, 9.98], [4.69, 0.22, 9.98], [4.34, 3.95, 9.98], [2.15, 4.17, 13.46], [5.62, 5.73, 13.46], [5.97, 2.0, 13.46], [3.44, 1.98, 14.0], [3.44, 5.95, 15.17], [6.88, 3.97, 15.21], [3.44, 1.98, 16.38], [1.29, 5.75, 16.91], [4.69, 4.19, 16.91], [0.9, 1.96, 16.91], [5.59, 2.19, 20.39], [2.19, 3.75, 20.39], [2.54, 0.02, 20.39], [3.44, 5.95, 20.93], [0.0, 3.97, 22.1], [3.44, 1.98, 22.14], [3.44, 5.95, 23.31], [4.72, 3.77, 23.85], [1.25, 2.21, 23.85], [0.9, 5.93, 23.85], [2.16, 0.22, 27.31], [5.62, 1.76, 27.31], [2.53, 3.98, 27.31], [6.87, 3.97, 27.83], [3.43, 2.0, 29.03], [6.88, -0.0, 29.04], [6.89, 3.97, 30.21], [1.27, 1.78, 30.79], [4.7, 0.21, 30.74], [4.36, 3.96, 30.78], [5.59, 6.16, 6.53], [2.19, 7.72, 6.53], [5.97, 9.94, 6.53], [3.44, 9.92, 7.07], [0.0, 7.94, 8.24], [3.44, 5.95, 8.28], [3.44, 9.92, 9.45], [4.72, 7.74, 9.98], [1.25, 6.18, 9.98], [0.9, 9.9, 9.98], [5.59, 10.12, 13.46], [2.19, 11.69, 13.46], [2.54, 7.96, 13.46], [6.88, 7.94, 14.0], [0.0, 11.91, 15.17], [3.44, 9.92, 15.21], [6.88, 7.94, 16.38], [4.72, 11.71, 16.91], [1.25, 10.15, 16.91], [4.34, 7.92, 16.91], [2.15, 8.14, 20.39], [5.62, 9.7, 20.39], [5.97, 5.97, 20.39], [6.88, 11.91, 20.93], [3.44, 9.92, 22.1], [6.88, 7.94, 22.14], [6.88, 11.91, 23.31], [1.29, 9.72, 23.85], [4.69, 8.16, 23.85], [4.34, 11.89, 23.85], [5.59, 6.16, 27.31], [2.18, 7.71, 27.31], [5.98, 9.94, 27.31], [3.43, 9.92, 27.81], [0.01, 7.94, 29.02], [3.43, 5.94, 29.05], [3.43, 9.92, 30.2], [4.71, 7.74, 30.74], [1.26, 6.17, 30.79], [0.91, 9.92, 30.75], [5.74, 1.98, 57.55], [3.43, 1.98, 55.38], [0.05, 3.97, 55.37], [1.18, 1.98, 53.78], [4.59, 3.97, 53.8], [5.75, 1.99, 52.19], [2.31, 3.97, 52.18], [0.02, 3.97, 49.78], [3.46, 1.99, 49.78], [4.6, 3.97, 47.32], [1.16, 1.99, 47.32], [2.31, 3.97, 45.74], [5.75, 1.99, 45.74], [0.02, 3.97, 44.16], [3.45, 1.99, 44.16], [1.16, 1.99, 41.7], [4.6, 3.97, 41.7], [5.75, 1.98, 39.25], [2.31, 3.97, 39.27], [3.44, 1.99, 37.67], [0.03, 3.97, 37.65], [1.19, 1.99, 36.1], [4.58, 3.97, 36.12], [5.76, 2.0, 33.83], [5.74, 5.95, 57.55], [3.43, 5.95, 55.38], [0.05, 7.94, 55.37], [1.18, 5.95, 53.78], [4.59, 7.94, 53.8], [5.75, 5.95, 52.19], [2.31, 7.94, 52.18], [0.02, 7.94, 49.78], [3.46, 5.96, 49.78], [4.6, 7.94, 47.32], [1.16, 5.95, 47.32], [2.31, 7.94, 45.74], [5.75, 5.96, 45.74], [0.02, 7.94, 44.16], [3.45, 5.96, 44.16], [1.16, 5.96, 41.7], [4.6, 7.94, 41.7], [5.75, 5.96, 39.25], [2.31, 7.94, 39.26], [3.44, 5.95, 37.67], [0.03, 7.94, 37.64], [1.19, 5.95, 36.09], [4.58, 7.93, 36.12], [5.76, 5.94, 33.83], [5.74, 9.92, 57.55], [3.43, 9.92, 55.38], [0.05, -0.0, 55.37], [1.18, 9.92, 53.78], [4.59, -0.0, 53.8], [5.75, 9.92, 52.19], [2.31, -0.0, 52.18], [0.02, 0.0, 49.78], [3.46, 9.93, 49.78], [4.6, 0.0, 47.32], [1.16, 9.92, 47.32], [2.31, 0.0, 45.74], [5.75, 9.93, 45.74], [0.02, 0.0, 44.16], [3.45, 9.93, 44.16], [1.16, 9.93, 41.7], [4.6, 0.0, 41.7], [5.74, 9.92, 39.25], [2.31, 11.91, 39.26], [3.44, 9.93, 37.66], [0.03, 0.0, 37.64], [1.18, 9.93, 36.08], [4.58, 0.01, 36.12], [5.67, 9.93, 33.82]], "largest_force_eV_per_A": 0.035}, "notes_on_the_results": {"warnings": ["In the slab of RbLuSe₂, the elements' potentials have shifted from the bulk's by amounts that differ by 0.48 eV, and their mean places its edges.", "Alone, the slab of RbLuSe₂ has states deep in its gap, as a face that isn't fully reconstructed does. Its bare levels, the dipole and the work may therefore be far from a real surface's, and so may the line-up where the crystals hardly bond.", "The joined cell has next to no gap in r²SCAN, so the offsets depend on how the states there are filled.", "The comparison with measurements had no search of the whole zone, and took every spin–orbit shift from r²SCAN, so it doesn't test how the edges of CrGeTe₃ are found here."], "why_null": "Values of valence_offset_eV, conduction_offset_eV, interface_dipole_eV and alignment that aren't known to be sound are left out."}, "run_times": ["structure search with the learned potential PET-MAD and D3 (152 atoms): 139 s on 16 vCPUs (Intel Xeon).", "r²SCAN+rVV10 potentials and edges of a bulk crystal in our DFT code (10 atoms): 16 s on 16 vCPUs (AMD EPYC).", "HSE06 band edges of a bulk crystal in our DFT code (10 atoms): 57 s on 16 vCPUs (Intel Xeon).", "r²SCAN+rVV10 potentials and edges of a bulk crystal in our DFT code (4 atoms): 6 s on 16 vCPUs (AMD EPYC).", "HSE06 band edges of a bulk crystal in our DFT code (4 atoms): 39 s on 16 vCPUs (AMD EPYC).", "r²SCAN+rVV10 relaxation of a slab in our DFT code (152 atoms): 2,874 s on 60 vCPUs (AMD EPYC).", "r²SCAN+rVV10 single point of a slab in our DFT code (152 atoms): 3,449 s on 60 vCPUs (AMD EPYC).", "r²SCAN+rVV10 relaxation of a slab in our DFT code (80 atoms): 51 s on 16 vCPUs (AMD EPYC).", "r²SCAN+rVV10 single point of a slab in our DFT code (80 atoms): 63 s on 16 vCPUs (AMD EPYC).", "r²SCAN+rVV10 relaxation of a slab in our DFT code (72 atoms): 1,037 s on 16 vCPUs (Intel Xeon).", "r²SCAN+rVV10 single point of a slab in our DFT code (72 atoms): 347 s on 16 vCPUs (Intel Xeon).", "HSE06 band edges of CrGeTe₃, at listed points and over the zone, in our DFT code (10 atoms): 70 s on 16 vCPUs (AMD EPYC).", "HSE06 band edges of CrGeTe₃ over the zone, without and with spin–orbit coupling, each started from r²SCAN, in our DFT code (10 atoms): 4,321 s on 16 vCPUs (Intel Xeon).", "HSE06 band edges of RbLuSe₂, at listed points and over the zone, in our DFT code (4 atoms): 15 s on 16 vCPUs (Intel Xeon)."]}